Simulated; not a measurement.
{"property": "how strain changes a point defect's energies", "host": "wurtzite AlN", "formula": "AlN", "defect": "Ca on a site of Al paired with Zr on a site of Al", "symbol": "Ca_Al–Zr_Al", "method": "Plane-wave PAW DFT, in a supercell of 300 sites with one k-point at Γ, Gaussian smearing of 0.01 eV and no symmetry, at 0 K and without vibrations, dispersion or spin–orbit coupling. Each charge starts from its own lowest site, structure and spin, which a search of many sites, rebonded shapes and random moves had found in r²SCAN and HSE06, without strain and with an older build. HSE06 relaxed the atoms to 0.005 eV/Å without strain, and to 0.01 at each strain of the series. DD-r²SCAN and r²SCAN each moved the atoms again, without strain. Each method has its own lattice and elastic constants, and its cutoff's middle is 510 eV in HSE06, 570 eV in DD-r²SCAN and 570 eV in r²SCAN. DD-r²SCAN is a dielectric-dependent global hybrid on r²SCAN, whose 23.6% of exact exchange is the inverse of r²SCAN's optical permittivity. G₀W₀ gives only the slope of the host's gap, on r²SCAN's orbitals and lattice and among 6×6×2 k-points, and warned that its gap or screening isn't converged. Each relaxed cell was searched for lower electronic states, with an open shell's net spin held. A strained one starts from the unstrained structure and magnetic order, so another form may come lower under strain. Dipoles come from the stress less the perfect supercell's, averaged over the defect's own symmetry. Charged formation energies have Kumagai and Oba's correction, with r²SCAN's static permittivity and its slope in the strain. Their dipoles take the band edge's own slope, in place of the program's estimated offset.", "known_error": "Against measurements, and as a share of their mean size, HSE06 missed the volumes of 12 dopants in Si, Ge, GaAs and diamond by 20% on average, the pressure shifts of 16 levels in Si, Ge, GaAs and InP by 19%, and the traceless dipoles of 6 defects in Si and diamond by 26%, with every clear sign right. Most of those levels' shifts are largely the band's own. No other host was checked, and so no oxide or nitride.", "definitions": "Strain and stress are positive in tension. The conventional cell's a lies along x and its b in the plane of x and y, and tensors are listed as xx, yy, zz, yz, xz and xy. The elastic dipole is minus the formation energy's slope in the strain, with the atoms' chemical potentials fixed. The relaxation volume is that energy's slope in the pressure, where 1 Å³ is 6.24 meV/GPa. It's the crystal's change of volume at a fixed number of sites. An atom's listed neighbours are only its nearest, and may leave out bonds that are over about a tenth longer. A charged defect's values depend on where its electrons go, and have the Fermi level tied to the valence band's top unless they name the conduction band. Where a strain splits either edge, dipoles and slopes take its mean, while the series takes the highest valence state and the lowest conduction one. Under biaxial strain the crystal is a film on the named plane with a free face, and under uniaxial stress a bar along the named direction with free sides, both by linear elasticity. Slopes are for the printed orientation under each equivalent plane or direction. The series takes at each sign the one that lowers the energy most, as if the defect could turn. Each charge is oriented and turned by itself, so the difference of two charges' printed slopes needn't be a level's. The values hold only for the printed form and its copies under the host's symmetry. Any form on an unlike site or along an unlike bond (basal instead of along c, or the reverse) wasn't strained, though it can lie close in energy and have slopes of the other sign.", "notes": ["By the search it can also take the charge +2, at which it wasn't strained."], "host_crystal": {"space_group": "P6_3mc", "a_b_c_Å": {"HSE06": [3.105, 3.105, 4.968], "DD-r²SCAN": [3.094, 3.094, 4.951], "r²SCAN": [3.107, 3.107, 4.979]}, "volume_per_atom_Å3": {"HSE06": 10.37, "DD-r²SCAN": 10.26, "r²SCAN": 10.41}, "bulk_modulus_GPa": {"HSE06": 212, "DD-r²SCAN": 220, "r²SCAN": 210}, "elastic_constants_in_HSE06_GPa": {"C11": 406, "C12": 140, "C13": 110, "C33": 381, "C44": 123, "C66": 133}, "band_gap_eV": {"HSE06": 5.62, "DD-r²SCAN": 6.79, "r²SCAN": 4.91}, "gap_under_pressure_meV_per_GPa": {"HSE06": 43.7, "DD-r²SCAN": 43.8, "r²SCAN": 42.1, "G₀W₀": 47.5}, "dipole_to_add_per_unit_charge_for_the_conduction_band_in_HSE06_eV": [12.2, 12.2, 4.4, 0.0, 0.0, 0.0]}, "states": [{"charge": 1, "net_spin_μB": 1, "structure_in_HSE06": {"point_group_within_0.04_Å": "1", "in_words": "One Ca has 4 N at 2.15 to 2.26 Å and 5 Al at 2.98 to 3.11 Å, and lies 0.26 Å from a site of Al, which in the perfect crystal has 4 neighbours at a mean 1.89 Å. One Zr has 4 N at 1.99 to 2.07 Å, and lies on a site of Al, which in the perfect crystal has 4 neighbours at a mean 1.89 Å. The host's other largest moves are N by 0.49 Å and N by 0.31 Å. The largest moments, in μB, are 0.64 on N.", "nearest_atoms_Å": ["Ca -0.87 0.45 -1.30", "Zr 0.87 -0.45 1.30", "N -0.83 0.51 0.96", "N 2.55 0.55 0.75", "N 0.84 -2.42 0.75", "N 0.85 -0.45 3.38", "N -0.71 2.54 -1.77", "N -2.67 -0.68 -1.83", "N 1.05 -0.57 -1.65", "Al -0.71 2.34 -3.61", "Al -2.34 -0.49 -3.74", "Al 0.90 -0.48 -3.55", "Al -3.96 0.48 -1.07", "Al -2.27 3.23 -1.11"]}, "Bader_charges_and_volumes_in_HSE06": "Ca +1.44 e and 11.0 Å³; Zr +2.34 e and 11.3 Å³; the perfect host's Al +2.48 e and 3.7 Å³; the perfect host's N -2.48 e and 17.0 Å³", "elastic_dipole_eV": {"HSE06": [27.0, 28.1, 24.5, 0.6, 0.4, 1.3], "DD-r²SCAN": [28.5, 29.5, 25.4, 0.7, 0.4, 1.4], "r²SCAN": [26.6, 28.5, 24.3, 0.4, 0.0, 1.7]}, "relaxation_volume_Å3": {"HSE06": 20.0, "DD-r²SCAN": 20.1, "r²SCAN": 20.1}, "relaxation_volume_with_the_Fermi_level_at_the_conduction_band_Å3": {"HSE06": 27.0, "DD-r²SCAN": 27.1, "r²SCAN": 26.9}, "slopes_of_the_formation_energy": {"meV_per_%_of_biaxial_strain": {"(0 0 1)": {"HSE06": -410, "DD-r²SCAN": -437, "r²SCAN": -417}}, "meV_per_%_of_strain_under_uniaxial_stress": {"[1 0 0]": {"HSE06": -138, "DD-r²SCAN": -149, "r²SCAN": -137}, "[1 1 0]": {"HSE06": -163, "DD-r²SCAN": -174, "r²SCAN": -174}, "[0 1 0]": {"HSE06": -135, "DD-r²SCAN": -143, "r²SCAN": -136}}}}, {"charge": 0, "net_spin_μB": 0, "structure_in_HSE06": {"point_group_within_0.1_Å": "m", "in_words": "One Zr has 4 N at 1.99 to 2.06 Å, and lies 0.16 Å from a site of Al, which in the perfect crystal has 4 neighbours at a mean 1.89 Å. One Ca has 4 N at 2.19 to 2.23 Å and 9 Al at 3.11 to 3.16 Å, and lies on a site of Al, which in the perfect crystal has 4 neighbours at a mean 1.89 Å. The host's other largest moves are N by 0.34 Å, N by 0.31 Å, N by 0.31 Å and N by 0.30 Å.", "nearest_atoms_Å": ["Ca 0.00 -0.94 1.32", "Zr 0.00 0.94 -1.32", "N 0.00 1.19 0.65", "N 1.72 1.89 -1.84", "N -1.72 1.89 -1.84", "N 0.00 -1.08 -1.76", "N 1.81 -1.95 0.62", "N -1.81 -1.95 0.62", "N 0.00 -0.90 3.54", "Al 1.57 -1.81 3.87", "Al -1.57 -1.81 3.87", "Al 1.60 -3.63 1.30", "Al -1.60 -3.63 1.30", "Al 0.00 0.91 3.87", "Al 3.16 -0.93 1.30", "Al -3.16 -0.93 1.30", "Al 1.64 -1.89 -1.19", "Al -1.64 -1.89 -1.19"]}, "Bader_charges_and_volumes_in_HSE06": "Zr +2.33 e and 11.2 Å³; Ca +1.43 e and 11.1 Å³", "elastic_dipole_eV": {"HSE06": [31.4, 31.3, 19.7, 0.2, 0.0, 0.0], "DD-r²SCAN": [33.0, 32.8, 20.5, 0.3, 0.0, 0.0], "r²SCAN": [31.4, 31.3, 19.8, 0.3, 0.0, 0.0]}, "relaxation_volume_Å3": {"HSE06": 20.4, "DD-r²SCAN": 20.5, "r²SCAN": 20.6}, "slopes_of_the_formation_energy": {"meV_per_%_of_biaxial_strain": {"(0 0 1)": {"HSE06": -514, "DD-r²SCAN": -542, "r²SCAN": -518}}, "meV_per_%_of_strain_under_uniaxial_stress": {"[1 0 0], [1 1 0], [0 1 0]": {"HSE06": -182, "DD-r²SCAN": -193, "r²SCAN": -185}}}}, {"charge": -1, "net_spin_μB": 1, "structure_in_HSE06": {"point_group_within_0.04_Å": "m", "in_words": "One Zr has 4 N at 2.07 to 2.15 Å and 2 Al at 2.91 Å, and lies 0.26 Å from a site of Al, which in the perfect crystal has 4 neighbours at a mean 1.89 Å. One Ca has 4 N at 2.20 to 2.26 Å and 7 Al at 3.08 to 3.16 Å, and lies on a site of Al, which in the perfect crystal has 4 neighbours at a mean 1.89 Å. The host's other largest moves are N by 0.39 Å, N by 0.32 Å and N by 0.32 Å. The largest moments, in μB, are 0.52 on Zr.", "nearest_atoms_Å": ["Zr -0.80 0.46 -1.31", "Ca 0.80 -0.46 1.31", "N -2.50 -0.65 -1.72", "N -0.68 2.49 -1.72", "N -1.05 0.61 0.76", "N 1.04 -0.60 -1.70", "N 2.65 0.57 0.72", "N 0.83 -2.58 0.72", "N 0.83 -0.48 3.57", "Al -2.33 -0.51 -3.59", "Al -0.73 2.28 -3.59", "Al 2.50 0.43 -1.10", "Al 0.88 -2.38 -1.10", "Al -2.36 -0.46 1.42", "Al -0.78 2.28 1.42", "Al -0.73 0.42 3.94", "Al 2.44 2.24 1.41", "Al -0.72 -3.23 1.41"]}, "Bader_charges_and_volumes_in_HSE06": "Zr +1.97 e and 12.6 Å³; Ca +1.42 e and 11.1 Å³", "elastic_dipole_eV": {"HSE06": [37.6, 39.1, 13.4, 1.1, -2.0, 1.3], "DD-r²SCAN": [39.5, 41.1, 14.1, 1.3, -2.2, 1.4], "r²SCAN": [37.4, 38.9, 13.4, 1.2, -2.2, 1.2]}, "relaxation_volume_Å3": {"HSE06": 21.9, "DD-r²SCAN": 22.1, "r²SCAN": 22.1}, "relaxation_volume_with_the_Fermi_level_at_the_conduction_band_Å3": {"HSE06": 14.9, "DD-r²SCAN": 15.1, "r²SCAN": 15.3}, "slopes_of_the_formation_energy": {"meV_per_%_of_biaxial_strain": {"(0 0 1)": {"HSE06": -689, "DD-r²SCAN": -726, "r²SCAN": -689}}, "meV_per_%_of_strain_under_uniaxial_stress": {"[1 0 0], [0 1 0]": {"HSE06": -235, "DD-r²SCAN": -248, "r²SCAN": -237}, "[1 1 0]": {"HSE06": -264, "DD-r²SCAN": -279, "r²SCAN": -264}}}}], "levels": [{"transition": "(+1/0)", "notes": ["These charges' lowest forms are different centres, on unlike sites, along unlike axes or with their parts exchanged. So this level and its shifts hold only if the defect can move from one to the other."], "above_the_valence_band_eV": {"HSE06": 0.62, "DD-r²SCAN": 1.17, "r²SCAN": 0.22}, "growth_of_its_distance_from_the_valence_band_meV_per_GPa": {"HSE06": 3, "DD-r²SCAN": 3, "r²SCAN": 3}, "growth_of_its_distance_from_the_conduction_band_meV_per_GPa": {"HSE06": 41, "DD-r²SCAN": 41, "r²SCAN": 39}}, {"transition": "(0/-1)", "above_the_valence_band_eV": {"HSE06": 5.07, "DD-r²SCAN": 5.62, "r²SCAN": 4.51}, "growth_of_its_distance_from_the_valence_band_meV_per_GPa": {"HSE06": 9, "DD-r²SCAN": 10, "r²SCAN": 9}, "growth_of_its_distance_from_the_conduction_band_meV_per_GPa": {"HSE06": 34, "DD-r²SCAN": 34, "r²SCAN": 33}}], "agreement_of_the_methods": "Each of the defect's volumes and slopes has 3 methods. Of the 17 that aren't close to zero, they agree on every sign, and their range is a median 5% of the largest size. They agree on the order of the charges' volumes.", "series_in_HSE06": {"hydrostatic_pressure": {"volume_change_%": [-1.5, 0.0, 1.5], "pressure_GPa": [3.27, 0.0, -3.08], "band_gap_eV": [5.761, 5.623, 5.485], "charge_+1": {"change_in_formation_energy_meV": [401, 0, -392], "the_same_at_the_conduction_band_meV": [539, 0, -529], "mean_distance_from_Ca_to_its_4_nearest_N_Å": [2.189, 2.201, 2.213], "mean_distance_from_Zr_to_its_4_nearest_N_Å": [2.029, 2.035, 2.041]}, "charge_0": {"change_in_formation_energy_meV": [410, 0, -400], "mean_distance_from_Zr_to_its_4_nearest_N_Å": [2.025, 2.032, 2.038], "mean_distance_from_Ca_to_its_4_nearest_N_Å": [2.193, 2.204, 2.216]}, "charge_-1": {"change_in_formation_energy_meV": [438, 0, -429], "mean_distance_from_Zr_to_its_4_nearest_N_Å": [2.09, 2.098, 2.106], "mean_distance_from_Ca_to_its_4_nearest_N_Å": [2.203, 2.215, 2.226]}, "(+1/0)_between_different_centres_above_the_valence_band_eV": [0.629, 0.62, 0.612], "(0/-1)_above_the_valence_band_eV": [5.099, 5.071, 5.041]}, "biaxial_strain_on_(0 0 1)": {"strain_%": [-2.0, -1.0, 0.0, 1.0, 2.0], "stress_GPa": [-10.51, -5.05, 0.0, 4.65, 8.92], "volume_change_per_unit_strain": 1.42, "band_gap_eV": [6.014, 5.84, 5.623, 5.405, 5.189], "rise_of_the_valence_top_beyond_its_mean_slope_meV": [28, -2, 0, -4, -15], "charge_+1": {"change_in_formation_energy_meV": [814, 400, 0, -416, -844], "the_same_at_the_conduction_band_meV": [1205, 617, 0, -634, -1277], "mean_distance_from_Ca_to_its_4_nearest_N_Å": [2.174, 2.187, 2.201, 2.215, 2.23], "mean_distance_from_Zr_to_its_4_nearest_N_Å": [2.016, 2.025, 2.035, 2.045, 2.056]}, "charge_0": {"change_in_formation_energy_meV": [1007, 510, 0, -516, -1034], "mean_distance_from_Zr_to_its_4_nearest_N_Å": [2.014, 2.022, 2.032, 2.041, 2.051], "mean_distance_from_Ca_to_its_4_nearest_N_Å": [2.179, 2.191, 2.204, 2.218, 2.232]}, "charge_-1": {"change_in_formation_energy_meV": [1344, 691, 0, -684, -1356], "mean_distance_from_Zr_to_its_4_nearest_N_Å": [2.075, 2.086, 2.098, 2.109, 2.121], "mean_distance_from_Ca_to_its_4_nearest_N_Å": [2.188, 2.201, 2.215, 2.229, 2.244]}, "(+1/0)_between_different_centres_above_the_valence_band_eV": [0.813, 0.73, 0.62, 0.52, 0.429], "(0/-1)_above_the_valence_band_eV": [5.408, 5.252, 5.071, 4.903, 4.748]}, "uniaxial_stress_along_[1 0 0]_unless_another_is_named": {"strain_%": [-1.0, 0.0, 1.0], "stress_GPa": [-3.53, 0.0, 3.35], "volume_change_per_unit_strain": 0.51, "band_gap_eV": [5.698, 5.623, 5.544], "charge_+1": {"direction": ["[0 1 0]", null, "[1 1 0]"], "change_in_formation_energy_meV": [128, 0, -170], "the_same_at_the_conduction_band_meV": [203, 0, -249], "mean_distance_from_Ca_to_its_4_nearest_N_Å": [2.197, 2.201, 2.207], "mean_distance_from_Zr_to_its_4_nearest_N_Å": [2.032, 2.035, 2.039]}, "charge_0": {"direction": ["[1 1 0]", null, "[1 0 0]"], "change_in_formation_energy_meV": [177, 0, -188], "mean_distance_from_Zr_to_its_4_nearest_N_Å": [2.028, 2.032, 2.035], "mean_distance_from_Ca_to_its_4_nearest_N_Å": [2.2, 2.204, 2.209]}, "charge_-1": {"direction": ["[1 0 0]", null, "[1 1 0]"], "change_in_formation_energy_meV": [228, 0, -268], "mean_distance_from_Zr_to_its_4_nearest_N_Å": [2.094, 2.098, 2.102], "mean_distance_from_Ca_to_its_4_nearest_N_Å": [2.21, 2.215, 2.219]}, "(+1/0)_between_different_centres_above_the_valence_band_eV": [0.669, 0.62, 0.602], "(0/-1)_above_the_valence_band_eV": [5.122, 5.071, 4.991]}}, "run_times": ["HSE06 relaxation and search for lower states of the perfect supercell, in the DFT code (300 atoms): 30 s on one H100.", "HSE06 relaxation and search for lower states, in the DFT code, 3 runs (300 atoms): 34 to 52 s each on one H100.", "HSE06 relaxations and searches for lower states under strain of the perfect supercell, in the DFT code, 5 runs (300 atoms): 50 to 97 s each on one H200.", "HSE06 relaxations and searches for lower states under strain, in the DFT code, 3 runs (300 atoms): 206 to 268 s each on one H100.", "DD-r²SCAN relaxation and search for lower states of the perfect supercell, in the DFT code (300 atoms): 43 s on one H200.", "DD-r²SCAN relaxation and search for lower states, in the DFT code, 3 runs (300 atoms): 45 to 78 s each on one H100.", "r²SCAN relaxation and search for lower states of the perfect supercell, in the DFT code (300 atoms): 66 s on 16 vCPUs (AMD EPYC).", "r²SCAN relaxation and search for lower states, in the DFT code, 3 runs (300 atoms): 181 to 371 s each on 16 vCPUs (AMD EPYC 9755, Intel Xeon 6975P-C)."]}